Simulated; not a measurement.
{"material": "Pm-3m YAg(100) on P4/nmm PrOBr(001)", "family": "metals on semiconductors and insulators", "design": {"substrate": "PrOBr", "film": "YAg", "fit": 1}, "method": "One abrupt interface between two stoichiometric slabs in vacuum, at 0 K, with the film strained to the substrate. Indices are on the axes of each space group's standard setting. Each crystal was relaxed beforehand in r²SCAN+rVV10 in VASP. The learned potential PET-MAD ranked its faces and endings, and with D3 chose the arrangement, and but for magnetic metals and some other magnets set the film's thinning and inner displacements and each slab's far face, which DFT holds as they are. r²SCAN+rVV10 in our DFT code (PAW, 480 eV, dipole correction) relaxed up to 6 Å on each side of the interface, and the same atoms of each slab alone, for up to three pairs of endings. The values are those of the pair with the highest work of separation less the cost of its two cuts, which is the potential's less what the bare slabs gain in DFT. Band edges are those of the unstrained bulk crystals in HSE06, plus any spin–orbit shift from r²SCAN in VASP, lined up by the atoms' potentials in each slab's middle, and followed to the interface along any field there.", "check_against_measurements": {"summary": "The barriers were compared with published measurements on 249 pairs, whatever face was measured and with a pair's two barriers related by its measured gap, and were 0.45 eV off for electrons and 0.53 for holes (root mean square), with the largest misses on wide gaps. Their differences between two substrates under one metal beat predicting none, though for electrons only narrowly without the gaps of over 5 eV, but those between two metals on one substrate didn't: they were 0.44 eV off against 0.38, though 70% of those measured at 0.2 eV or more had the right sign. The works were compared with those of 62 pairs, mostly from liquid drops on ceramics or glass and then raised by 28% (the median by which the solid metals' calculated surface energies exceed their liquids' measured surface tensions), and were 0.76 J/m² too high on average, most of all on nitrides, SiC and diamond, and their differences were worse than predicting none (1.04 against 0.54 J/m²). The dipole is unchecked. Where two metals' barriers were calculated to differ by 0.65 eV or more, the measured difference was typically a third of that, so a ranking of metals is the calculation's, and may not hold in real contacts. The 25 electron barriers that were calculated at 0.6 eV or less, with 1.5 eV or more for holes, were 0.5 eV too low on average. About a fifth of the library was added after this comparison: most of its magnets, ordered alloys and semimetals, every crystal of over 24 atoms, and those with Pr, Nd or a noble gas. Eleven electron barriers with those metals, seven of them Cr's, were then 0.77 eV off, or 0.43 without Cr on BN, which was 2.2 eV too low. Three more were stopped unfinished.", "properties": {"electron barrier": {"bar": "missed, with an error in a change of substrate of 0.63 eV, against a bar of 0.40 and 1.31 for predicting no change", "least_change_taken_as_resolved": "0.65 eV"}, "hole barrier": {"bar": "missed, with an error in a change of substrate of 0.80 eV, against a bar of 0.40 and 1.71 for predicting no change", "least_change_taken_as_resolved": "0.8 eV"}}, "failed": {"a barrier's change between two metals on one substrate": "an error of 0.44 eV, against a bar of 0.40 and 0.38 for predicting no change", "work of separation": "an error in a change of 1.04 J/m², against a bar of 0.45 and 0.54 for predicting no change"}}, "known_limit": "Against measurements of liquid metals on crystals with a gap, this method's works of separation did worse than predicting no change. They are those of ideal, clean faces, and can be many times the measured ones, above all on diamond, SiC and nitrides.", "warnings": ["The 4f electrons of Pr are held in the core, as for a trivalent atom, by pslibrary's PAW files with an added f projector that was set by agreement with VASP.", "In real PrOBr, 4f levels can lie inside this gap, which may then be narrower by over 1 eV, with a higher valence edge, and neither code has them.", "Nothing tests how far the two crystals would react in time, or whether this interface could be grown. Other faces, endings or oxygen contents can give very different values."], "substrate": {"formula": "PrOBr", "space_group": "P4/nmm", "lattice_lengths_A": [4.102, 4.102, 7.367], "face": "(001)", "cells_in_the_ending": 1, "outer_planes_before_relaxing": "Br, Pr at 1.5 Å, O₂ at 2.7 Å", "on_the_relaxed_bare_face": "each element's outermost atom lies at a depth of 0.0 Å for Br, 1.6 Å for Pr and 2.8 Å for O", "hse06_gap_eV": 5.38, "r2scan_rvv10_gap_without_spin_orbit_coupling_eV": 4.8, "spin_orbit_coupling_included": true, "bare_ionisation_energy_eV": 7.69, "bare_electron_affinity_eV": 2.32}, "film": {"formula": "YAg", "space_group": "Pm-3m", "lattice_lengths_A": [3.61, 3.61, 3.61], "face": "(100)", "cells_in_the_ending": 1, "outer_planes_before_relaxing": "Y, Ag at 1.8 Å", "on_the_relaxed_bare_face": "each element's outermost atom lies at a depth of 0.0 Å for Y and 1.6 Å for Ag", "note": "The lattice lengths are the unstrained crystal's, and the bare levels the strained film's.", "bare_work_function_eV": 3.26}, "fit": "5 cells of YAg(100) on 4 of PrOBr(001), with [02-1] along [100], in 67.3 Å² and 112 atoms; the film is strained by +1.6% and +1.6% in the plane and −1.8% along its normal", "values": {"electron_barrier_eV": 0.97, "hole_barrier_eV": 4.41, "work_of_separation_J_per_m2": 0.47, "shortest_distance_across_A": 2.88, "interface_dipole_eV": -0.02}, "standard_errors": {}, "definitions": {"electron_barrier_eV": "The substrate's conduction edge less the Fermi level.", "hole_barrier_eV": "The Fermi level less the substrate's valence edge.", "work_of_separation_J_per_m2": "The energy to part the interface into two relaxed slabs, with the film still strained.", "shortest_distance_across_A": "The shortest distance between an atom of the substrate and one of the film.", "interface_dipole_eV": "How far joining raises the film's levels against the substrate's, from where a common vacuum level puts them."}, "search": ["the learned potential PET-MAD, with D3's dispersion, relaxed 32 placings of 2 pairs of endings, and has a work of separation of 0.80 J/m² for this one", "PrOBr ends, before relaxing and in one cell of its face, in Br, Pr at 1.5 Å, O₂ at 2.7 Å", "YAg ends, before relaxing and in one cell of its face, in Y, Ag at 1.8 Å", "the potential has no spin, and was given La in place of Pr"], "other_endings": ["in the same DFT with YAg ending in Ag, Y at 1.8 Å, which ranks 0.11 J/m² behind: electron barrier 1.47 eV, hole barrier 3.91 eV, dipole +0.30 eV and work of separation 0.35 J/m², with a bare work function of 4.08 eV for YAg and Ag–Br nearest across (its joined cell's furthest atom, of Ag, moved 0.21 Å)"], "bonding": "shortest distance across 2.88 Å (Y–Br, the film's atom first); contacts within 1.17 times their covalent radii and 0.7 Å of both atoms' shortest: Y–Br 8.9 per nm² at 2.88–3.18 Å", "structure": {"cell_A": [[8.205, 0.0, 0.0], [0.0, 8.205, 0.0], [0.0, 0.0, 50.4]], "symbols": "Br Pr O O Pr Br Br Pr O O Pr Br Br Pr O O Pr Br Br Pr O O Pr Br Br Pr O O Pr Br Br Pr O O Pr Br Br Pr O O Pr Br Br Pr O O Pr Br Br Pr O O Pr Br Br Pr O O Pr Br Br Pr O O Pr Br Br Pr O O Pr Br Ag Y Ag Y Ag Y Ag Y Ag Y Ag Y Ag Y Ag Y Ag Y Ag Y Ag Y Ag Y Ag Y Ag Y Ag Y Ag Y Ag Y Ag Y Ag Y Ag Y", "substrate_atoms": 72, "positions_from_the_learned_potential_A": [[2.05, 0.0, 7.55], [0.0, 2.05, 9.16], [0.01, 0.0, 10.37], [2.06, 2.05, 10.37], [2.05, 0.0, 11.59], [0.0, 2.05, 13.1], [2.05, 0.0, 15.11], [0.0, 2.05, 16.6], [0.0, 0.0, 17.79], [2.05, 2.05, 17.79], [2.05, 0.0, 18.97], [0.0, 2.05, 20.46], [2.05, 0.0, 22.48], [0.0, 2.05, 23.86], [0.0, 8.19, 25.17], [2.05, 2.05, 25.15], [2.05, 0.0, 26.29], [0.01, 2.02, 27.95], [2.05, 4.1, 7.55], [0.0, 6.15, 9.16], [0.01, 4.1, 10.37], [2.06, 6.15, 10.37], [2.05, 4.1, 11.59], [0.0, 6.15, 13.1], [2.05, 4.1, 15.11], [0.0, 6.15, 16.6], [0.0, 4.1, 17.79], [2.05, 6.15, 17.79], [2.05, 4.1, 18.97], [0.0, 6.15, 20.46], [2.05, 4.1, 22.48], [0.0, 6.15, 23.87], [0.0, 4.1, 25.16], [2.05, 6.15, 25.17], [2.06, 4.09, 26.3], [0.06, 5.95, 28.16], [6.15, 0.0, 7.55], [4.11, 2.05, 9.16], [4.11, 0.0, 10.37], [6.16, 2.05, 10.37], [6.15, 0.0, 11.59], [4.1, 2.05, 13.1], [6.15, 0.0, 15.11], [4.1, 2.05, 16.6], [4.1, 0.0, 17.79], [6.15, 2.05, 17.79], [6.15, 0.0, 18.97], [4.1, 2.05, 20.46], [6.15, 0.0, 22.48], [4.1, 2.05, 23.86], [4.11, 0.0, 25.16], [6.16, 2.05, 25.15], [6.15, 0.0, 26.3], [4.11, 2.07, 27.96], [6.15, 4.1, 7.55], [4.11, 6.15, 9.16], [4.11, 4.1, 10.37], [6.16, 6.15, 10.37], [6.15, 4.1, 11.59], [4.1, 6.15, 13.1], [6.15, 4.1, 15.11], [4.1, 6.15, 16.6], [4.1, 4.1, 17.79], [6.15, 6.15, 17.79], [6.15, 4.1, 18.97], [4.1, 6.15, 20.46], [6.15, 4.1, 22.48], [4.1, 6.15, 23.87], [4.11, 4.11, 25.17], [6.16, 6.15, 25.19], [6.16, 4.1, 26.3], [4.04, 6.35, 28.16], [2.88, 0.41, 42.85], [3.69, 2.86, 41.19], [2.88, 0.41, 39.39], [3.69, 2.87, 37.64], [2.87, 0.4, 35.87], [3.69, 2.86, 34.12], [2.87, 0.39, 32.2], [3.73, 2.87, 30.72], [4.52, 5.33, 42.85], [5.34, 7.79, 41.19], [4.52, 5.33, 39.39], [5.34, 7.79, 37.64], [4.51, 5.33, 35.87], [5.33, 7.8, 34.09], [4.54, 5.35, 32.28], [5.29, 7.77, 30.64], [7.8, 6.97, 42.85], [0.41, 1.22, 41.19], [7.8, 6.97, 39.39], [0.41, 1.23, 37.64], [7.8, 6.97, 35.87], [0.42, 1.23, 34.12], [7.78, 6.98, 32.28], [0.4, 1.23, 30.7], [1.24, 3.69, 42.85], [2.05, 6.15, 41.19], [1.24, 3.69, 39.39], [2.05, 6.15, 37.64], [1.23, 3.69, 35.87], [2.05, 6.15, 34.08], [1.23, 3.69, 32.21], [2.06, 6.14, 30.58], [6.16, 2.05, 42.85], [6.98, 4.5, 41.19], [6.16, 2.05, 39.39], [6.98, 4.51, 37.64], [6.16, 2.05, 35.87], [6.98, 4.5, 34.09], [6.18, 2.05, 32.22], [7.02, 4.55, 30.65]], "relaxed_positions_A": [[2.05, 0.0, 7.55], [0.0, 2.05, 9.16], [0.01, 0.0, 10.37], [2.06, 2.05, 10.37], [2.05, 0.0, 11.59], [0.0, 2.05, 13.1], [2.05, 0.0, 15.11], [0.0, 2.05, 16.6], [0.0, 0.0, 17.79], [2.05, 2.05, 17.79], [2.05, 0.0, 18.97], [0.0, 2.05, 20.46], [2.05, 0.0, 22.48], [0.0, 2.04, 23.96], [0.0, 8.19, 25.18], [2.05, 2.05, 25.14], [2.06, 0.01, 26.35], [0.01, 2.03, 27.81], [2.05, 4.1, 7.55], [0.0, 6.15, 9.16], [0.01, 4.1, 10.37], [2.06, 6.15, 10.37], [2.05, 4.1, 11.59], [0.0, 6.15, 13.1], [2.05, 4.1, 15.11], [0.0, 6.15, 16.6], [0.0, 4.1, 17.79], [2.05, 6.15, 17.79], [2.05, 4.1, 18.97], [0.0, 6.15, 20.46], [2.05, 4.1, 22.48], [-0.0, 6.15, 23.98], [0.0, 4.09, 25.15], [2.05, 6.15, 25.19], [2.05, 4.09, 26.35], [0.06, 5.95, 28.0], [6.15, 0.0, 7.55], [4.11, 2.05, 9.16], [4.11, 0.0, 10.37], [6.16, 2.05, 10.37], [6.15, 0.0, 11.59], [4.1, 2.05, 13.1], [6.15, 0.0, 15.11], [4.1, 2.05, 16.6], [4.1, 0.0, 17.79], [6.15, 2.05, 17.79], [6.15, 0.0, 18.97], [4.1, 2.05, 20.46], [6.15, 0.0, 22.48], [4.1, 2.06, 23.96], [4.1, 0.01, 25.15], [6.15, 2.05, 25.15], [6.15, 0.01, 26.34], [4.09, 2.07, 27.81], [6.15, 4.1, 7.55], [4.11, 6.15, 9.16], [4.11, 4.1, 10.37], [6.16, 6.15, 10.37], [6.15, 4.1, 11.59], [4.1, 6.15, 13.1], [6.15, 4.1, 15.11], [4.1, 6.15, 16.6], [4.1, 4.1, 17.79], [6.15, 6.15, 17.79], [6.15, 4.1, 18.97], [4.1, 6.15, 20.46], [6.15, 4.1, 22.48], [4.1, 6.16, 23.98], [4.1, 4.12, 25.18], [6.15, 6.15, 25.2], [6.16, 4.09, 26.35], [4.05, 6.36, 28.0], [2.88, 0.41, 42.82], [3.7, 2.87, 41.16], [2.88, 0.42, 39.36], [3.7, 2.87, 37.61], [2.88, 0.41, 35.84], [3.68, 2.87, 34.06], [2.84, 0.41, 32.15], [3.76, 2.9, 30.56], [4.52, 5.34, 42.82], [5.34, 7.79, 41.16], [4.52, 5.34, 39.36], [5.34, 7.79, 37.61], [4.52, 5.33, 35.84], [5.33, 7.81, 34.06], [4.52, 5.34, 32.2], [5.28, 7.75, 30.58], [7.8, 6.98, 42.82], [0.41, 1.23, 41.16], [7.8, 6.98, 39.36], [0.41, 1.23, 37.61], [7.8, 6.97, 35.84], [0.43, 1.23, 34.06], [7.79, 6.98, 32.2], [0.35, 1.21, 30.55], [1.24, 3.7, 42.82], [2.06, 6.15, 41.16], [1.24, 3.7, 39.36], [2.06, 6.15, 37.61], [1.23, 3.69, 35.84], [2.05, 6.15, 34.01], [1.27, 3.69, 32.15], [2.05, 6.15, 30.41], [6.16, 2.05, 42.82], [6.98, 4.51, 41.16], [6.16, 2.06, 39.36], [6.98, 4.51, 37.61], [6.16, 2.05, 35.84], [6.98, 4.5, 34.06], [6.16, 2.05, 32.19], [7.04, 4.56, 30.58]], "largest_force_eV_per_A": 0.017}, "run_times": ["structure search with the learned potential PET-MAD and D3 (112 atoms): 113 s on 16 vCPUs (AMD EPYC).", "r²SCAN+rVV10 potentials and edges of a bulk crystal in our DFT code (6 atoms): 11 s on 16 vCPUs (AMD EPYC).", "HSE06 band edges of a bulk crystal in our DFT code (6 atoms): 23 s on 16 vCPUs (AMD EPYC).", "r²SCAN+rVV10 relaxation of a slab in our DFT code, 5 runs (40 to 112 atoms): 14 to 505 s each on 16 vCPUs (AMD EPYC, Intel Xeon).", "r²SCAN+rVV10 single point of a slab in our DFT code, 5 runs (40 to 112 atoms): 14 to 416 s each on 16 vCPUs (AMD EPYC, Intel Xeon)."]}